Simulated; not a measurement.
{"material": "I-42d AgAlSe₂(101) on C2/c LaNbO₄(22-1)", "family": "junctions of semiconductors and insulators", "design": {"substrate": "LaNbO4", "film": "AgAlSe2", "fit": 1}, "method": "One abrupt interface between two stoichiometric slabs in vacuum, at 0 K, with the film strained to the substrate. Indices are on the axes of each space group's standard setting. Each crystal was relaxed beforehand in r²SCAN+rVV10 in VASP. The learned potential PET-MAD ranked its faces and endings, and with D3 chose the arrangement, and but for magnetic metals and some other magnets set the film's thinning and inner displacements and each slab's far face, which DFT holds as they are. r²SCAN+rVV10 in our DFT code (PAW, 480 eV, dipole correction) relaxed up to 6 Å on each side of the interface, and the same atoms of each slab alone, for up to three pairs of endings. The values are those of the pair with the highest work of separation less the cost of its two cuts, which is the potential's less what the bare slabs gain in DFT. Band edges are those of the unstrained bulk crystals in HSE06, plus any spin–orbit shift from r²SCAN in VASP, lined up by the atoms' potentials in each slab's middle, and followed to the interface along any field there.", "check_against_measurements": {"summary": "The valence offsets were compared with published measurements on 103 pairs, whatever face was measured, and the conduction offsets on 40, many of them derived from measured gaps. They were 0.91 and 0.93 eV off (root mean square). Half of the valence offsets were within 0.38 eV, but 19 missed by over 1 eV, and the worst by 3.9 eV. Sorted afterwards, those with a face that is said to be made neutral by a partly filled plane, or with a warning of a field, did no better than predicting no change, and those with a gap of over 6 eV were about 1.2 eV off. The work and the dipole are unchecked. About a fifth of the library was added after this comparison: most of its magnets, ordered alloys and semimetals, every crystal of over 24 atoms, and those with Pr, Nd or a noble gas.", "properties": {"valence offset": {"bar": "missed, with a mean error in a change of 0.92 eV, against a bar of 0.35 and 1.76 for predicting no change", "least_change_taken_as_resolved": "0.95 eV"}, "conduction offset": {"bar": "missed, with a mean error in a change of 0.70 eV, against a bar of 0.35 and 1.42 for predicting no change", "least_change_taken_as_resolved": "0.95 eV"}}}, "known_limit": "Our DFT code often warns that a k-mesh, which is shifted off Γ, lacks the crystal's symmetry. For 107 bulk crystals with that warning, the HSE06 gaps were within 0.1 eV of VASP's. Its effect on the slabs is untested.", "warnings": ["Nothing tests how far the two crystals would react in time, or whether this interface could be grown. Other faces, endings or oxygen contents can give very different values."], "caution": "Some of these results are doubtful; see the notes after them.", "substrate": {"formula": "LaNbO4", "space_group": "C2/c", "lattice_lengths_A": [7.321, 11.467, 5.193], "face": "(22-1)", "cells_in_the_ending": 1, "outer_planes_before_relaxing": "O, O₃ at 1.1 Å, La₂Nb₂ at 1.7 Å, O₃ at 2.3 Å (the cut goes through a plane of O₂, and leaves it partly filled, with O)", "on_the_relaxed_bare_face": "each element's outermost atom lies at a depth of 0.0 Å for O, 1.6 Å for Nb and 1.7 Å for La", "hse06_gap_eV": 5.26, "r2scan_rvv10_gap_without_spin_orbit_coupling_eV": 4.21, "spin_orbit_coupling_included": true, "bare_ionisation_energy_eV": 7.67, "bare_electron_affinity_eV": 2.41}, "film": {"formula": "AgAlSe2", "space_group": "I-42d", "lattice_lengths_A": [5.976, 5.976, 10.875], "face": "(101)", "cells_in_the_ending": 1, "outer_planes_before_relaxing": "Se, Al at 0.5 Å, Se at 1.1 Å, Al at 1.8 Å", "on_the_relaxed_bare_face": "each element's outermost atom lies at a depth of 0.0 Å for Se, 1.1 Å for Al and 3.0 Å for Ag", "note": "The lattice lengths are the unstrained crystal's, and the bare levels the strained film's.", "hse06_gap_eV": 2.31, "r2scan_rvv10_gap_without_spin_orbit_coupling_eV": 1.78, "spin_orbit_coupling_included": true, "bare_ionisation_energy_eV": 6.36, "bare_electron_affinity_eV": 4.05}, "fit": "3 cells of AgAlSe₂(101) on 2 of LaNbO₄(22-1), with [11-1] along [1-10], in 107.1 Å² and 240 atoms; the film is strained by −0.7% and −3.0% in the plane and +2.2% along its normal", "values": {"valence_offset_eV": 2.23, "conduction_offset_eV": -0.71, "work_of_separation_J_per_m2": 0.89, "shortest_distance_across_A": 1.75, "interface_dipole_eV": 0.92, "alignment": "straddling (type I), with the lower conduction edge in AgAlSe₂ and the higher valence edge in AgAlSe₂"}, "standard_errors": {}, "definitions": {"valence_offset_eV": "The film's valence edge less the substrate's.", "conduction_offset_eV": "The film's conduction edge less the substrate's.", "work_of_separation_J_per_m2": "The energy to part the interface into two relaxed slabs, with the film still strained.", "shortest_distance_across_A": "The shortest distance between an atom of the substrate and one of the film.", "interface_dipole_eV": "How far joining raises the film's levels against the substrate's, from where a common vacuum level puts them."}, "search": ["the learned potential PET-MAD, with D3's dispersion, relaxed 32 placings of 2 pairs of endings, and has a work of separation of 0.87 J/m² for this one", "LaNbO₄ ends, before relaxing and in one cell of its face, in O, O₃ at 1.1 Å, La₂Nb₂ at 1.7 Å, O₃ at 2.3 Å (the cut goes through a plane of O₂, and leaves it partly filled, with O)", "AgAlSe₂ ends, before relaxing and in one cell of its face, in Se, Al at 0.5 Å, Se at 1.1 Å, Al at 1.8 Å"], "other_endings": ["in the same DFT with AgAlSe₂ ending in Ag, Se at 0.7 Å, Ag at 1.3 Å, Se at 2.2 Å, which ranks 0.30 J/m² behind: valence offset +1.92 eV, conduction offset −1.03 eV, dipole +0.38 eV and work of separation 0.58 J/m², with a bare ionisation energy of 6.13 eV for AgAlSe₂ and Ag–O nearest across (its joined cell's furthest atom, of Ag, moved 1.75 Å; less sure, for a rearranged joined cell)"], "bonding": "shortest distance across 1.75 Å (Al–O, the film's atom first); contacts within 1.17 times their covalent radii and 0.7 Å of both atoms' shortest: Al–O 1.9 per nm² at 1.75–1.76 Å, Se–La 4.7 per nm² at 3.12–3.60 Å", "structure": {"cell_A": [[6.802, 0.0, 0.0], [-0.575, 15.748, 0.0], [0.0, 0.0, 53.76]], "symbols": "O O O O Nb La La Nb O O O O O O O O Nb La La Nb O O O O O O O O Nb La La Nb O O O O O O O O Nb La La Nb O O O O O O O O Nb La La Nb O O O O O O O O Nb La La Nb O O O O O O O O Nb La La Nb O O O O O O O O Nb La La Nb O O O O O O O O Nb La La Nb O O O O O O O O Nb La La Nb O O O O O O O O Nb La La Nb O O O O O O O O Nb La La Nb O O O O Ag Se Ag Se Al Se Al Se Ag Se Ag Se Al Se Al Se Ag Se Ag Se Al Se Al Se Ag Se Ag Se Al Se Al Se Ag Se Ag Se Al Se Al Se Ag Se Ag Se Al Se Al Se Ag Se Ag Se Al Se Al Se Ag Se Ag Se Al Se Al Se Ag Se Ag Se Al Se Al Se Ag Se Ag Se Al Se Al Se Ag Se Ag Se Al Se Al Se Ag Se Ag Se Al Se Al Se", "substrate_atoms": 144, "positions_from_the_learned_potential_A": [[1.59, 15.65, 6.99], [0.3, 2.49, 7.9], [4.85, 0.4, 8.07], [4.54, 3.75, 8.22], [5.47, 2.11, 8.6], [2.17, 3.86, 8.68], [5.45, 6.08, 8.72], [1.95, 15.74, 8.68], [3.09, 6.15, 9.08], [2.92, 1.81, 9.36], [0.5, 7.46, 9.38], [0.18, 4.46, 9.98], [5.69, 1.82, 10.42], [5.03, 6.43, 10.96], [2.73, 4.32, 11.01], [2.5, 7.76, 11.34], [3.3, 6.07, 11.59], [0.31, 0.21, 11.68], [3.7, 2.14, 11.78], [0.37, 4.14, 11.81], [1.19, 2.46, 12.19], [0.95, 5.86, 12.39], [5.45, 3.86, 12.41], [5.13, 0.62, 13.11], [3.54, 5.84, 13.41], [3.21, 2.64, 14.1], [0.92, 0.58, 14.11], [0.65, 4.03, 14.34], [1.48, 2.33, 14.66], [4.97, 4.3, 14.77], [1.59, 6.27, 14.83], [5.37, 0.37, 14.93], [5.9, 6.55, 15.26], [5.92, 2.12, 15.48], [3.63, 0.06, 15.5], [3.02, 4.73, 16.19], [1.71, 2.08, 16.49], [1.1, 6.76, 17.18], [5.61, 4.69, 17.19], [5.63, 0.27, 17.42], [6.17, 6.44, 17.74], [3.14, 0.54, 17.85], [6.56, 2.51, 17.91], [3.25, 4.49, 18.01], [4.07, 2.79, 18.34], [3.81, 6.24, 18.56], [1.52, 4.17, 18.58], [1.19, 0.97, 19.27], [6.4, 6.2, 19.57], [6.06, 2.88, 20.25], [3.78, 0.96, 20.31], [3.5, 4.37, 20.4], [4.33, 2.7, 20.89], [1.0, 4.62, 20.85], [4.38, 6.63, 20.99], [1.44, 0.76, 21.1], [1.91, 6.97, 21.48], [1.99, 2.5, 21.61], [6.52, 0.39, 21.71], [5.62, 4.85, 22.01], [4.48, 2.35, 22.74], [3.86, 7.17, 23.48], [1.98, 4.96, 23.03], [1.71, 0.71, 23.49], [2.1, 6.67, 23.88], [6.08, 0.81, 24.0], [2.51, 2.99, 24.13], [5.86, 4.7, 23.85], [0.09, 3.17, 24.13], [-0.12, 6.4, 24.0], [4.27, 4.47, 24.64], [1.92, 6.01, 25.64], [1.87, 7.77, 6.99], [0.01, 10.36, 7.9], [4.56, 8.27, 8.07], [4.25, 11.63, 8.22], [5.18, 9.98, 8.6], [1.88, 11.73, 8.68], [5.16, 13.95, 8.72], [2.24, 7.87, 8.68], [2.81, 14.02, 9.08], [2.63, 9.69, 9.36], [0.21, 15.34, 9.38], [-0.11, 12.33, 9.98], [5.41, 9.7, 10.42], [4.75, 14.31, 10.96], [2.45, 12.19, 11.01], [2.22, 15.64, 11.34], [3.01, 13.95, 11.59], [0.02, 8.08, 11.68], [3.41, 10.01, 11.78], [0.08, 12.02, 11.81], [0.91, 10.33, 12.19], [0.66, 13.74, 12.39], [5.16, 11.74, 12.41], [4.85, 8.49, 13.11], [3.25, 13.72, 13.41], [2.92, 10.52, 14.1], [0.64, 8.45, 14.11], [0.37, 11.9, 14.34], [1.19, 10.2, 14.66], [4.68, 12.18, 14.77], [1.3, 14.15, 14.83], [5.08, 8.25, 14.93], [5.61, 14.42, 15.26], [5.63, 10.0, 15.48], [3.34, 7.93, 15.5], [2.73, 12.61, 16.19], [1.42, 9.96, 16.49], [0.81, 14.63, 17.18], [5.32, 12.57, 17.19], [5.34, 8.14, 17.42], [5.88, 14.31, 17.74], [2.85, 8.41, 17.85], [6.28, 10.39, 17.91], [2.96, 12.36, 18.01], [3.79, 10.66, 18.34], [3.52, 14.11, 18.56], [1.23, 12.04, 18.58], [0.91, 8.85, 19.27], [6.11, 14.07, 19.57], [5.81, 10.83, 20.28], [3.48, 8.83, 20.28], [3.26, 12.23, 20.52], [4.09, 10.54, 20.88], [0.79, 12.55, 20.91], [4.18, 14.51, 21.0], [1.11, 8.65, 21.09], [1.67, 14.79, 21.45], [1.68, 10.35, 21.73], [6.2, 8.28, 21.71], [5.67, 12.91, 22.26], [4.27, 10.21, 22.7], [3.69, 15.06, 23.3], [1.61, 12.94, 23.41], [1.41, 8.5, 23.81], [1.95, 14.78, 23.94], [5.82, 8.65, 24.04], [2.35, 10.82, 24.12], [5.94, 12.66, 24.08], [-0.04, 10.97, 24.42], [-0.21, 14.42, 24.54], [4.28, 12.32, 24.66], [2.49, 15.28, 25.69], [2.54, 4.29, 46.15], [0.4, 5.34, 46.77], [0.01, 3.16, 45.46], [1.76, 8.29, 44.84], [0.56, 6.19, 44.58], [0.79, 1.36, 43.78], [3.92, 4.65, 43.1], [1.66, 5.2, 42.67], [0.53, 3.01, 41.76], [4.88, 3.73, 41.12], [1.4, 6.64, 40.48], [1.44, 1.89, 39.56], [4.76, 5.04, 39.12], [2.51, 5.39, 38.45], [1.35, 3.44, 37.75], [5.89, 3.99, 37.31], [2.29, 7.04, 36.41], [-0.16, 7.76, 35.77], [5.61, 5.43, 35.13], [3.2, 5.92, 34.21], [2.18, 3.83, 33.77], [-0.08, 4.18, 33.09], [5.57, 2.22, 32.4], [0.84, 8.02, 31.96], [6.54, 5.79, 30.96], [6.37, 1.32, 30.34], [3.19, 3.88, 29.49], [0.75, 4.68, 28.79], [6.38, 2.62, 28.3], [2.08, 8.44, 27.55], [0.97, 6.39, 27.08], [0.77, 1.42, 26.68], [4.42, 14.79, 46.15], [2.86, 0.09, 46.77], [1.89, 13.66, 45.46], [4.22, 3.04, 44.84], [3.02, 0.94, 44.58], [2.67, 11.86, 43.78], [5.81, 15.15, 43.1], [3.54, 15.7, 42.67], [2.41, 13.51, 41.76], [-0.04, 14.23, 41.12], [3.86, 1.39, 40.48], [3.32, 12.39, 39.56], [-0.16, 15.54, 39.12], [4.97, 0.14, 38.45], [3.23, 13.93, 37.75], [0.97, 14.49, 37.31], [4.75, 1.79, 36.41], [2.3, 2.52, 35.77], [1.27, 0.18, 35.13], [5.66, 0.67, 34.21], [4.06, 14.32, 33.77], [1.81, 14.67, 33.09], [0.65, 12.72, 32.4], [3.3, 2.77, 31.96], [1.95, 0.7, 31.17], [1.55, 11.72, 30.51], [4.93, 14.6, 29.73], [2.42, 15.11, 29.16], [1.27, 13.12, 28.62], [4.17, 2.61, 27.32], [2.91, 0.52, 27.13], [2.47, 11.89, 27.04], [0.08, 9.54, 46.15], [4.74, 10.59, 46.77], [4.35, 8.41, 45.46], [6.1, 13.54, 44.84], [4.91, 11.44, 44.58], [5.13, 6.61, 43.78], [1.47, 9.9, 43.1], [6.0, 10.45, 42.67], [4.87, 8.26, 41.76], [2.42, 8.98, 41.12], [5.74, 11.89, 40.48], [5.78, 7.14, 39.56], [2.3, 10.29, 39.12], [0.05, 10.64, 38.45], [5.69, 8.69, 37.75], [3.43, 9.24, 37.31], [-0.17, 12.29, 36.41], [4.18, 13.01, 35.77], [3.15, 10.67, 35.13], [0.74, 11.17, 34.21], [-0.28, 9.08, 33.77], [4.27, 9.43, 33.09], [3.11, 7.47, 32.4], [5.19, 13.27, 31.96], [4.08, 11.09, 30.96], [4.02, 6.42, 30.41], [1.05, 9.25, 29.72], [5.34, 9.87, 29.04], [4.17, 7.83, 28.47], [5.98, 13.56, 27.56], [4.53, 11.82, 28.09], [5.45, 6.94, 26.68]], "relaxed_positions_A": [[1.59, 15.65, 6.99], [0.3, 2.49, 7.9], [4.85, 0.4, 8.07], [4.54, 3.75, 8.22], [5.47, 2.11, 8.6], [2.17, 3.86, 8.68], [5.45, 6.08, 8.72], [1.95, 15.74, 8.68], [3.09, 6.15, 9.08], [2.92, 1.81, 9.36], [0.5, 7.46, 9.38], [0.18, 4.46, 9.98], [5.69, 1.82, 10.42], [5.03, 6.43, 10.96], [2.73, 4.32, 11.01], [2.5, 7.76, 11.34], [3.3, 6.07, 11.59], [0.31, 0.21, 11.68], [3.7, 2.14, 11.78], [0.37, 4.14, 11.81], [1.19, 2.46, 12.19], [0.95, 5.86, 12.39], [5.45, 3.86, 12.41], [5.13, 0.62, 13.11], [3.54, 5.84, 13.41], [3.21, 2.64, 14.1], [0.92, 0.58, 14.11], [0.65, 4.03, 14.34], [1.48, 2.33, 14.66], [4.97, 4.3, 14.77], [1.59, 6.27, 14.83], [5.37, 0.37, 14.93], [5.9, 6.55, 15.26], [5.92, 2.12, 15.48], [3.63, 0.06, 15.5], [3.02, 4.73, 16.19], [1.71, 2.08, 16.49], [1.1, 6.76, 17.18], [5.61, 4.69, 17.19], [5.63, 0.27, 17.42], [6.17, 6.44, 17.74], [3.14, 0.54, 17.85], [6.56, 2.51, 17.91], [3.25, 4.49, 18.01], [4.07, 2.79, 18.34], [3.81, 6.24, 18.56], [1.52, 4.17, 18.58], [1.19, 0.97, 19.27], [6.4, 6.2, 19.57], [6.07, 2.87, 20.27], [3.77, 0.96, 20.33], [3.5, 4.36, 20.41], [4.34, 2.71, 20.91], [1.0, 4.62, 20.86], [4.38, 6.63, 21.0], [1.46, 0.75, 21.09], [1.91, 6.97, 21.48], [1.99, 2.5, 21.63], [6.52, 0.4, 21.71], [5.62, 4.84, 22.02], [4.49, 2.38, 22.76], [3.87, 7.17, 23.49], [1.97, 4.95, 23.05], [1.73, 0.7, 23.5], [2.1, 6.67, 23.88], [6.09, 0.8, 24.01], [2.51, 3.0, 24.16], [5.85, 4.71, 23.86], [0.08, 3.18, 24.16], [-0.11, 6.4, 24.02], [4.26, 4.5, 24.66], [1.94, 6.03, 25.65], [1.87, 7.77, 6.99], [0.01, 10.36, 7.9], [4.56, 8.27, 8.07], [4.25, 11.63, 8.22], [5.18, 9.98, 8.6], [1.88, 11.73, 8.68], [5.16, 13.95, 8.72], [2.24, 7.87, 8.68], [2.81, 14.02, 9.08], [2.63, 9.69, 9.36], [0.21, 15.34, 9.38], [-0.11, 12.33, 9.98], [5.41, 9.7, 10.42], [4.75, 14.31, 10.96], [2.45, 12.19, 11.01], [2.22, 15.64, 11.34], [3.01, 13.95, 11.59], [0.02, 8.08, 11.68], [3.41, 10.01, 11.78], [0.08, 12.02, 11.81], [0.91, 10.33, 12.19], [0.66, 13.74, 12.39], [5.16, 11.74, 12.41], [4.85, 8.49, 13.11], [3.25, 13.72, 13.41], [2.92, 10.52, 14.1], [0.64, 8.45, 14.11], [0.37, 11.9, 14.34], [1.19, 10.2, 14.66], [4.68, 12.18, 14.77], [1.3, 14.15, 14.83], [5.08, 8.25, 14.93], [5.61, 14.42, 15.26], [5.63, 10.0, 15.48], [3.34, 7.93, 15.5], [2.73, 12.61, 16.19], [1.42, 9.96, 16.49], [0.81, 14.63, 17.18], [5.32, 12.57, 17.19], [5.34, 8.14, 17.42], [5.88, 14.31, 17.74], [2.85, 8.41, 17.85], [6.28, 10.39, 17.91], [2.96, 12.36, 18.01], [3.79, 10.66, 18.34], [3.52, 14.11, 18.56], [1.23, 12.04, 18.58], [0.91, 8.85, 19.27], [6.11, 14.07, 19.57], [5.82, 10.81, 20.29], [3.48, 8.83, 20.29], [3.27, 12.22, 20.53], [4.1, 10.54, 20.89], [0.79, 12.55, 20.92], [4.18, 14.51, 21.0], [1.11, 8.65, 21.09], [1.68, 14.78, 21.45], [1.69, 10.35, 21.72], [6.19, 8.29, 21.71], [5.65, 12.91, 22.27], [4.28, 10.23, 22.71], [3.7, 15.06, 23.31], [1.61, 12.94, 23.42], [1.42, 8.5, 23.79], [1.96, 14.78, 23.95], [5.83, 8.66, 24.05], [2.35, 10.82, 24.1], [5.94, 12.66, 24.09], [-0.04, 10.97, 24.44], [-0.2, 14.41, 24.55], [4.29, 12.32, 24.69], [2.5, 15.27, 25.7], [2.53, 4.29, 46.17], [0.4, 5.33, 46.79], [0.01, 3.16, 45.48], [1.75, 8.29, 44.86], [0.56, 6.19, 44.6], [0.79, 1.35, 43.8], [3.92, 4.65, 43.12], [1.66, 5.2, 42.69], [0.53, 3.01, 41.78], [4.88, 3.73, 41.14], [1.4, 6.64, 40.5], [1.44, 1.89, 39.59], [4.76, 5.04, 39.15], [2.51, 5.39, 38.47], [1.35, 3.43, 37.78], [5.89, 3.98, 37.33], [2.28, 7.04, 36.43], [-0.16, 7.76, 35.79], [5.61, 5.42, 35.15], [3.2, 5.92, 34.23], [2.18, 3.82, 33.8], [-0.08, 4.17, 33.12], [5.56, 2.22, 32.43], [0.84, 8.02, 31.98], [6.53, 5.78, 30.98], [6.37, 1.34, 30.35], [3.19, 3.85, 29.5], [0.76, 4.68, 28.8], [6.39, 2.62, 28.31], [2.1, 8.42, 27.59], [0.98, 6.39, 27.08], [0.79, 1.42, 26.69], [4.42, 14.79, 46.17], [2.86, 0.08, 46.79], [1.89, 13.66, 45.48], [4.21, 3.04, 44.86], [3.02, 0.94, 44.6], [2.67, 11.85, 43.8], [5.81, 15.15, 43.12], [3.54, 15.7, 42.69], [2.41, 13.51, 41.78], [-0.04, 14.23, 41.14], [3.86, 1.39, 40.5], [3.32, 12.39, 39.59], [-0.16, 15.54, 39.15], [4.97, 0.14, 38.47], [3.23, 13.93, 37.78], [0.97, 14.48, 37.33], [4.74, 1.79, 36.43], [2.3, 2.51, 35.79], [1.27, 0.17, 35.15], [5.66, 0.67, 34.23], [4.06, 14.32, 33.8], [1.81, 14.67, 33.12], [0.65, 12.71, 32.43], [3.3, 2.77, 31.98], [1.94, 0.7, 31.19], [1.57, 11.72, 30.53], [4.94, 14.64, 29.76], [2.42, 15.09, 29.18], [1.26, 13.1, 28.64], [4.18, 2.59, 27.32], [2.92, 0.51, 27.15], [2.44, 11.89, 27.04], [0.08, 9.54, 46.17], [4.74, 10.58, 46.79], [4.35, 8.41, 45.48], [6.1, 13.54, 44.86], [4.91, 11.44, 44.6], [5.13, 6.6, 43.8], [1.46, 9.9, 43.12], [6.0, 10.45, 42.69], [4.87, 8.26, 41.78], [2.42, 8.98, 41.14], [5.74, 11.89, 40.5], [5.78, 7.14, 39.59], [2.3, 10.29, 39.15], [0.05, 10.64, 38.47], [5.69, 8.68, 37.78], [3.43, 9.23, 37.33], [-0.17, 12.29, 36.43], [4.18, 13.01, 35.79], [3.15, 10.67, 35.15], [0.74, 11.17, 34.23], [-0.28, 9.07, 33.8], [4.27, 9.42, 33.12], [3.11, 7.46, 32.43], [5.18, 13.27, 31.98], [4.1, 11.05, 30.97], [4.02, 6.41, 30.43], [1.07, 9.25, 29.74], [5.35, 9.88, 29.02], [4.19, 7.81, 28.5], [5.97, 13.57, 27.6], [4.51, 11.81, 28.05], [5.46, 6.92, 26.71]], "largest_force_eV_per_A": 0.065}, "notes_on_the_results": {"warnings": ["LaNbO₄'s bare levels, and so the dipole, are those of its partly filled plane, and may be far from a real surface's. So may the line-up, where the crystals hardly bond."]}, "run_times": ["structure search with the learned potential PET-MAD and D3 (240 atoms): 581 s on 16 vCPUs (AMD EPYC).", "r²SCAN+rVV10 potentials and edges of a bulk crystal in our DFT code, 2 runs (8 to 12 atoms): 6 to 7 s each on 16 vCPUs (AMD EPYC).", "HSE06 band edges of a bulk crystal in our DFT code, 2 runs (8 to 12 atoms): 9 to 18 s each on 16 vCPUs (AMD EPYC, Intel Xeon).", "r²SCAN+rVV10 relaxation of a slab in our DFT code, 5 runs (96 to 240 atoms): 163 to 1,586 s each on 16 vCPUs (Intel Xeon).", "r²SCAN+rVV10 single point of a slab in our DFT code, 5 runs (96 to 240 atoms): 190 to 755 s each on 16 vCPUs (Intel Xeon)."]}